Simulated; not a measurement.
{"reaction": "Ir(acac)3 + SiH4 → Ir(SiH3)(acac)2 + Hacac", "what": "Silylation in the gas: the SiH3 of SiH4 takes the place of acac on Ir, and that leaves with its H.", "abbreviations": {"Hacac": "acetylacetone (enol), C5H8O2", "acac": "acetylacetonate, C5H7O2"}, "about": "One reaction of two uncharged molecules in the gas. The first is a precursor for atomic layer or chemical vapour deposition, a fragment of one or the product of its earlier exchanges, and the other a co-reactant, etchant, by-product or radical that it may meet. Such reactions run where doses overlap, and are only analogues of those on a surface. The reaction was listed by rule, so the same pair may react faster in another way, and its molecules may never have been made. Each is taken as a monomer, though some, such as BH3 and many of Al's, dimerise. Formulas show which atoms are joined, and no multiple bonds.", "method": {"program": "PySCF 2.15.1, in Gaussian basis sets with density fitting. Elements beyond Kr have scalar-relativistic core potentials, and lighter ones no relativity.", "search": "The learned potential OrbMol-v2 searched each molecule's shapes, conformers and spins. It sought the path from random guesses with the bonds half made, and by drawing the free molecules together, and followed each saddle down on both sides. Isomers of one complex are taken to interconvert freely.", "structures": "The lowest few forms of each molecule and the lowest path's saddles were relaxed in ωB97X-D3(BJ), in def2-TZVP with def2-SVP on C and H. So were that path's intermediates, and the reactants' complex and the deepest one where the potential binds them by over 34 kJ/mol, in one whole spin. That functional also gave the harmonic vibrations (by finite differences), the dipoles, the Mayer bond orders and the Hirshfeld charges, whose free atoms are spherical, spin-restricted Hartree–Fock ones.", "energies": "Single points on those structures in def2-TZVPD, with no counterpoise correction. ωB97M-V is the main method, and each molecule has the spin that is lowest in it. Open shells are unrestricted, and so is a singlet saddle, pair's complex or molecule with a partly filled d shell, where ωB97X-D3(BJ) finds that lower. Those states were tested for stability only in that functional, from which the others start. The d⁰ molecules of Cr, Ru and Os were tested too, unless a doubt says otherwise, but are taken as open shells only where all four functionals prefer that by 8 kJ/mol or more, since exact exchange favours it. Other singlet molecules are restricted and untested. r²SCAN has no exact exchange, and usually puts barriers too low. Spin–orbit coupling is left out, but for the levels of free O, OH and halogen atoms, which are from separate first-order PBE0 runs in our DFT code.", "thermal_terms": "Ideal gases at 1 bar, of rigid rotors with unscaled harmonic vibrations, each in one conformer. The entropy of modes under about 100 cm⁻¹ is damped by Grimme's formula. All the methods share these terms.", "rates": "Transition-state theory from the free reactants over each saddle, with Eckart's tunnelling. That is in series with their meeting, as hard spheres 5 Å across, and with the products' parting, by detailed balance with such a meeting (or for a single product, with its falling apart at kT/h). They're forward rates, in the limit of high pressure, with any complex in a steady state. An error of 10 kJ/mol changes one eightfold at 300 °C. The shared entropies' error can be tenfold too, and isn't in the spread."}, "known_errors": ["Against measurements on small molecules, ωB97M-V missed three of our five marks. Its reaction enthalpies are off by 7 kJ/mol on average (8%) in 27 cases with no transition metal, which passed, and by 20 (24%) in 14 with one, which missed. Its 16 rates of abstraction are off threefold on average, which passed. Its 12 other rates are off twentyfold, and their changes between like cases by 106%, which missed. The worst are its only two of transition metals: Ti(NMe2)4 with NH3 is ten million times too slow, for no known reason, and Fe(CO)4 with H2, which changes spin, 20,000 times too fast. Its 20 activation energies are off by 7 kJ/mol (42%), which missed. In that order CCSD(T), which lacks that Ti case, is off by 6%, 16%, elevenfold, eightfold and 21%. Four more cases have no calculated rate. Nearly all the rates are of silanes and germanes, and none is of Mo, W, Ru, Rh or Ir, nor of an exchange between centres, a silylation, an addition to an oxo or a transfer of O.", "In 47 random cases with a rate, most of them small, a separate search from other random starts gave one over ten times higher in 1 (2%), by 300,000 times, and over ten times lower in 2.", "DFT refines only the potential's lowest saddle for a stage, unless that fails. "], "molecules": {"Ir(acac)3": {"spin": "singlet", "reacting_bonds": ["Ir–O 2.01 Å, order 0.56; summed over that group's 2 donor atoms, 1.12"], "charges_e": ["Ir +0.36"], "dipole_D": 0.0, "symmetry_number": 6}, "SiH4": {"spin": "singlet", "reacting_bonds": ["H–Si 1.48 Å, order 0.96"], "dipole_D": 0.0, "symmetry_number": 12}, "Ir(SiH3)(acac)2": {"spin": "singlet", "reacting_bonds": ["Ir–Si 2.26 Å, order 1.19"], "charges_e": ["Ir +0.21"], "dipole_D": 1.24, "symmetry_number": 2}, "Hacac": {"spin": "singlet", "reacting_bonds": ["H–O 1.01 Å, order 0.86"], "dipole_D": 3.23, "symmetry_number": 1}}, "reaction_enthalpy_at_298_K_kJ_mol": {"ωB97M-V": 13.1, "PW6B95-D3(BJ)": 1.4, "PBE0-D3(BJ)": -4.0, "r²SCAN-D4": 14.2, "range": "18.2 kJ/mol, 223% of their mean size", "signs": "differ"}, "of_which_zero_point_kJ_mol": 7.5, "reaction_entropy_at_298_K_J_mol_K": 67.0, "ωB97M-V_reaction_free_energy_at_1_bar_kJ_mol": {"100 °C": -12.2, "200 °C": -19.4, "300 °C": -26.5, "400 °C": -33.7}, "paths": [{"whole_spin": "singlet", "tries": 184, "path": "The lowest found. A lower one may exist.", "stages": [{"saddle_between": "the reactants' complex and the products' complex, by descents on the potential, whose saddle is like this one", "imaginary_mode_cm-1": "790i", "enthalpy_over_the_free_reactants_at_298_K_kJ_mol": {"ωB97M-V": 86.4, "PW6B95-D3(BJ)": 84.3, "PBE0-D3(BJ)": 68.0, "r²SCAN-D4": 65.3, "range": "21.1 kJ/mol, 28% of their mean size", "signs": "agree"}, "of_which_zero_point_kJ_mol": -1.5, "entropy_at_298_K_J_mol_K": -132.3, "parting": ["Ir–O 2.03 Å, order 0.56; summed over that group's 2 donor atoms, 0.61", "H–Si 1.90 Å, order 0.24"], "forming": ["Ir–Si 2.39 Å, order 0.87", "H–O 1.39 Å, order 0.23"], "other_bonds_between_the_two": ["Ir–H 1.73 Å, order 0.41"], "charge_on_the_first_reactants_atoms_e": 0.02, "structure_Å": "Ir 0.00 0.00 0.00; C 2.99 2.61 1.38; H 3.91 3.11 1.06; H 2.39 3.31 1.98; H 3.23 1.76 2.03; C 2.15 2.13 0.23; O 1.01 1.66 0.60; C 2.64 2.25 -1.07; H 3.67 2.59 -1.17; C 1.91 2.07 -2.27; C 2.63 2.24 -3.59; H 2.67 1.26 -4.09; H 2.05 2.91 -4.25; H 3.65 2.63 -3.48; O 0.67 1.81 -2.36; C 1.61 -1.55 3.76; H 1.29 -1.43 4.81; H 1.64 -2.62 3.51; H 2.64 -1.16 3.65; C 0.71 -0.84 2.78; O 1.05 -0.96 1.57; C -0.40 -0.12 3.27; H -0.54 -0.12 4.36; C -1.36 0.57 2.53; C -2.50 1.26 3.24; H -2.46 1.11 4.33; H -2.46 2.33 3.02; H -3.45 0.87 2.85; O -1.41 0.71 1.26; C 2.73 -2.07 -2.59; H 2.82 -3.12 -2.89; H 3.63 -1.75 -2.05; H 2.64 -1.44 -3.49; C 1.52 -1.82 -1.72; O 1.50 -0.67 -1.18; C 0.55 -2.82 -1.59; H 0.73 -3.76 -2.12; C -0.62 -2.74 -0.82; C -1.56 -3.93 -0.75; H -1.72 -4.19 0.30; H -2.53 -3.63 -1.17; H -1.17 -4.80 -1.30; O -1.02 -1.74 -0.15; Si -1.74 0.52 -1.56; H -2.02 1.96 -1.84; H -2.96 -0.04 -0.92; H 0.07 1.08 -1.35; H -1.53 -0.19 -2.85"}], "lowest_complexes_found": [{"what": "the products' complex", "enthalpy_over_the_free_reactants_at_298_K_kJ_mol": {"ωB97M-V": -17.0, "PW6B95-D3(BJ)": -26.6, "PBE0-D3(BJ)": -32.4, "r²SCAN-D4": -11.2, "range": "21.2 kJ/mol, 97% of their mean size", "signs": "agree"}, "entropy_at_298_K_J_mol_K": -113.0, "parting": ["Ir–O 5.01 Å, order 0.00", "H–Si 4.16 Å, order 0.00"], "forming": ["Ir–Si 2.26 Å, order 1.21", "H–O 1.01 Å, order 0.86"], "other_bonds_between_the_two": ["O–H 1.61 Å, order 0.16"], "charge_on_the_first_reactants_atoms_e": -0.08}]}], "rates": {"°C": [100, 200, 300, 400], "log10_rate_constant_cm3_per_molecule_and_s": {"ωB97M-V": [-25.3, -22.6, -20.8, -19.5], "PW6B95-D3(BJ)": [-25.0, -22.4, -20.6, -19.4], "PBE0-D3(BJ)": [-22.7, -20.6, -19.1, -18.1], "r²SCAN-D4": [-22.3, -20.3, -18.9, -17.9], "range": [3.0, 2.3, 1.9, 1.6]}, "ωB97M-V_log10_chance_per_collision": [-15.9, -13.2, -11.5, -10.2], "ωB97M-V_limited_at_300_°C_by": "a saddle", "ωB97M-V_tunnelling_factor_at_the_highest_saddle": [1.5, 1.3, 1.2, 1.1]}, "doubts": ["Some of these results are doubtful; see the notes after them."], "notes_on_the_results": {"doubts": ["On the potential the singlet saddle's descent towards the reactants stops in a strained form, about 85 kJ/mol over them. The way between the two wasn't sought, so the barrier may be higher."]}, "run_times": ["search over shapes, conformers and spins, with the learned potential OrbMol-v2, 2 runs (33 to 43 atoms): 281 to 371 s each on 16 vCPUs (AMD EPYC).", "ωB97X-D3(BJ) relaxations and vibrations, and single points in four functionals, in PySCF, 2 runs (33 to 43 atoms): 4,560 to 17,334 s each on 32 vCPUs (AMD EPYC).", "search over shapes, conformers and spins, with the learned potential OrbMol-v2, 2 runs (5 to 15 atoms): 13 to 67 s each on 4 vCPUs (AMD EPYC, Intel Xeon).", "ωB97X-D3(BJ) relaxations and vibrations, and single points in four functionals, in PySCF (5 atoms): 24 s on 4 vCPUs (AMD EPYC).", "ωB97X-D3(BJ) relaxations and vibrations, and single points in four functionals, in PySCF (15 atoms): 399 s on 8 vCPUs (AMD EPYC).", "search for a reaction's path, with the learned potential OrbMol-v2 (48 atoms): 4,159 s on 16 vCPUs (AMD EPYC).", "ωB97X-D3(BJ) saddle search and vibrations, and single points in four functionals, in PySCF (48 atoms): 21,534 s on 32 vCPUs (AMD EPYC).", "ωB97X-D3(BJ) relaxation of a complex, its vibrations, and single points in four functionals, in PySCF (48 atoms): 35,375 s on 32 vCPUs (Intel Xeon).", "search for a reaction's path, with the learned potential OrbMol-v2 (48 atoms): 2,504 s on 32 vCPUs (AMD EPYC)."]}